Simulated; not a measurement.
{"property": "wetting of a surface by a metal: the energies of its first pseudomorphic layers", "metal": "Pt", "substrate": "Ag(110)", "series": ["Whole layers on Ag(110), by the metal", "Whole layers of Pt, by the substrate"], "slab": "The slab was cut from the bulk crystal, and its lowest 3 atoms are held. Its cell has 11 atoms.", "method": "Plane-wave PAW DFT, with a dipole correction, a 17×12 k-mesh shifted off Γ and 0.15 eV of Gaussian smearing, from which the energies are extrapolated to none. r²SCAN+rVV10 (cutoff 570 eV) chose the structures. PBEsol (420 eV), rev-vdW-DF2 (420 eV) and RPBE (420 eV) relaxed those again wherever they give a value, with no wider search. Each of these has its own lattice constant. In the DFT code each final energy had a search for lower electronic states with collinear spins, which doesn't try every magnetic order. There is no spin–orbit, zero-point or thermal term, and no vibrations were calculated. The free atom is in each method's lowest state, which needn't be the real atom's.", "search": "Each layer has one atom in the face's smallest cell. It was relaxed from each deep hollow of the best stack so far. The stacks of two and three were also built whole on the clean slab, with each layer in either of its two deepest places, and relaxed. Each method then relaxed the best again from a shifted start with no symmetry, while the other places may be saddles. The buried layer began as the first, with its atom and the substrate's top one swapped. The face's smallest cell allows nothing with a longer period, such as a slightly denser or looser layer, a dislocation, a ripple, or an alloy or antiferromagnetic order within a layer, any of which could lie lower. The clean face is unreconstructed too, which favours wetting where the real one reconstructs.", "definitions": "A layer's energy is the best stack's with it less the best without it, for each atom, over the unstrained bulk metal. If the first is negative, a whole layer is lower than large islands on this bare surface, so the metal wets it in equilibrium. If it's positive, this pseudomorphic layer alone doesn't wet.", "known_errors": "This method missed our own mark against measurements. In r²SCAN+rVV10 the first layer's sign gave the observed growth in 29 of 35 pairs, and wrongly said 'wets' in 1 and 'does not wet' in 5, while guessing that metals alone are wetted gets 29. Most of the latter misses are cobalt's. Real growth needn't be in equilibrium, and no nitride or carbide was among those pairs. On twelve of their own faces, metals' layers, which should be zero, were within 0.04 eV of it (about 1% of their cohesive energies). The smallest cell can hold a layer that isn't stable. ", "doubts": ["Some of these results are doubtful; see the notes after them."], "layers'_energies_over_the_bulk_metal_eV": {"layer 1": {"r²SCAN+rVV10": 0.71, "PBEsol": 0.78, "rev-vdW-DF2": 0.73, "RPBE": 0.68}, "layer 2": {"r²SCAN+rVV10": -0.13, "PBEsol": -0.13, "rev-vdW-DF2": -0.11, "RPBE": -0.19}, "layer 3": {"r²SCAN+rVV10": 0.26, "PBEsol": 0.24, "rev-vdW-DF2": 0.24, "RPBE": 0.27}}, "agreement_on_the_sign": {"layer 1": "all 4 methods agree", "layer 2": "all 4 methods agree", "layer 3": "all 4 methods agree"}, "first_layer's_change_of_the_surface_energy_J_per_m2": {"r²SCAN+rVV10": 0.97, "PBEsol": 1.08, "rev-vdW-DF2": 0.98, "RPBE": 0.87}, "first_layer's_binding_against_free_atoms_eV": {"r²SCAN+rVV10": 5.4, "PBEsol": 5.63, "rev-vdW-DF2": 5.17, "RPBE": 4.15}, "first_layer_buried_under_the_substrate's_top_layer_over_lying_on_it_eV": {"r²SCAN+rVV10": -0.61, "PBEsol": -0.61, "rev-vdW-DF2": -0.57, "RPBE": -0.5}, "free_atom's_unpaired_electrons": {"r²SCAN+rVV10": 2.0, "PBEsol": 2.0, "rev-vdW-DF2": 2.0, "RPBE": 2.0}, "bulk_metal_cohesive_energy_eV": {"r²SCAN+rVV10": 6.11, "PBEsol": 6.41, "rev-vdW-DF2": 5.9, "RPBE": 4.83}, "in_r²SCAN+rVV10": {"surface_cell_ang": [[2.883, 0.0], [0.0, 4.077]], "bulk_metal": "fcc, with a = 3.926 Å", "principal_strains_of_the_layers_percent": {"against its own fcc (110)": [3.9, 3.9]}, "clean_slab": {"work_function_eV": 4.12}, "with 1 layer": {"neighbours_beneath_from_the_first_layer_up": ["1 Ag at 2.69 Å and 4 Ag at 2.73 Å, and straight above Ag at a depth of 2.69 Å"], "bader_charges_from_the_first_layer_up_e": [-0.3], "Hirshfeld_moments_from_the_first_layer_up_muB": [0.0], "top_layer's_d_band_centre_within_-10_to_8_eV_of_the_Fermi_level_eV": -1.54, "work_function_eV": 5.33, "atoms_ang": ["Ag 0.000 0.000 2.000", "Ag 1.441 2.038 3.441", "Ag 0.000 0.000 4.883", "Ag 1.441 2.038 6.326", "Ag 0.000 0.000 7.762", "Ag 1.441 2.038 9.211", "Ag 0.000 0.000 10.643", "Ag 1.441 2.038 12.094", "Ag 0.000 0.000 13.529", "Ag 1.441 2.038 14.930", "Ag 0.000 0.000 16.503", "Pt 1.441 2.038 17.618"]}, "with 2 layers": {"neighbours_beneath_from_the_first_layer_up": ["2 Ag at 2.80 Å", "2 Pt at 2.56 Å, 2 Pt at 2.57 Å, 1 Ag at 2.88 Å and 1 Ag at 2.89 Å"], "bader_charges_from_the_first_layer_up_e": [-0.14, -0.08], "Hirshfeld_moments_from_the_first_layer_up_muB": [0.0, 0.0], "top_layer's_d_band_centre_within_-10_to_8_eV_of_the_Fermi_level_eV": -2.5, "work_function_eV": 5.73, "atoms_ang": ["Ag 0.000 0.000 2.000", "Ag 1.441 2.038 3.441", "Ag 0.000 0.000 4.883", "Ag 1.442 2.038 6.322", "Ag 0.002 0.000 7.769", "Ag 1.444 2.038 9.204", "Ag 0.004 0.000 10.659", "Ag 1.447 2.038 12.088", "Ag 0.008 0.000 13.536", "Ag 1.451 2.038 14.988", "Ag 0.012 0.000 16.343", "Pt 0.021 2.038 18.258", "Pt 1.462 4.077 18.846"]}, "with 3 layers": {"neighbours_beneath_from_the_first_layer_up": ["1 Ag at 2.75 Å and 4 Ag at 2.79 Å, and straight above Ag at a depth of 2.75 Å", "2 Pt at 2.69 Å", "4 Pt at 2.59 Å, 1 Pt at 2.82 Å and 1 Pt at 2.84 Å"], "bader_charges_from_the_first_layer_up_e": [-0.2, -0.03, -0.02], "Hirshfeld_moments_from_the_first_layer_up_muB": [0.0, 0.0, 0.0], "top_layer's_d_band_centre_within_-10_to_8_eV_of_the_Fermi_level_eV": -2.47, "work_function_eV": 5.73, "atoms_ang": ["Ag 0.000 0.000 2.000", "Ag 1.441 2.038 3.441", "Ag 0.000 0.000 4.883", "Ag 1.441 2.038 6.325", "Ag 0.000 0.000 7.763", "Ag 1.440 2.038 9.206", "Ag -0.001 0.000 10.644", "Ag 1.440 2.038 12.087", "Ag -0.002 0.000 13.528", "Ag 1.439 2.038 14.940", "Ag -0.001 0.000 16.441", "Pt 1.440 2.038 17.693", "Pt 1.418 4.077 19.446", "Pt 2.861 6.116 20.131"]}, "with the buried layer": {"top_atoms_ang": ["Ag 0.000 0.000 13.546", "Ag 1.441 2.038 14.957", "Pt 0.000 0.000 16.395", "Ag 1.441 2.038 17.694"]}}, "notes_on_the_results": {"doubts": ["The program questioned the state or energy of the free atom in PBEsol (fractionally_occupied_shell) and the free atom in rev-vdW-DF2 (fractionally_occupied_shell).", "In r²SCAN+rVV10's stack of 2, the two layers differ in height by only 0.59 Å, and so are really one denser, buckled layer. The misfit strain of the open face doesn't describe it, and an energy that uses this stack includes that change of structure.", "In r²SCAN+rVV10's stack of 3, the upper two layers differ in height by only 0.68 Å, and so are really one denser, buckled layer. The misfit strain of the open face doesn't describe it, and an energy that uses this stack includes that change of structure."]}, "run_times": ["r²SCAN+rVV10 relaxation of a bulk metal in the DFT code, 2 runs (1 atoms): 8 to 10 s each on 8 vCPUs (AMD EPYC).", "r²SCAN+rVV10 relaxation of a clean slab (11 atoms): 136 s on 16 vCPUs (AMD EPYC).", "r²SCAN+rVV10 relaxation of whole layers, with the search for lower states, in the DFT code, 16 runs (12 to 14 atoms): 208 to 1,133 s each on 8 vCPUs (AMD EPYC, AMD EPYC 9755, Intel Xeon).", "r²SCAN+rVV10 relaxation of whole layers from a shifted start, with no symmetry, in the DFT code, 4 runs (12 to 14 atoms): 143 to 239 s each on 8 vCPUs (AMD EPYC).", "PBEsol relaxation of a bulk metal in the DFT code, 2 runs (1 atoms): 7 to 8 s each on 8 vCPUs (AMD EPYC).", "PBEsol relaxation of a clean slab (11 atoms): 12 s on 16 vCPUs (AMD EPYC).", "PBEsol relaxation of whole layers, with the search for lower states, in the DFT code, 4 runs (12 to 14 atoms): 76 to 144 s each on 8 vCPUs (AMD EPYC).", "PBEsol relaxation of whole layers from a shifted start, with no symmetry, in the DFT code, 4 runs (12 to 14 atoms): 48 to 100 s each on 8 vCPUs (AMD EPYC).", "rev-vdW-DF2 relaxation of a bulk metal in the DFT code, 2 runs (1 atoms): 6 to 9 s each on 8 vCPUs (AMD EPYC).", "rev-vdW-DF2 relaxation of a clean slab (11 atoms): 14 s on 16 vCPUs (AMD EPYC).", "rev-vdW-DF2 relaxation of whole layers, with the search for lower states, in the DFT code, 4 runs (12 to 14 atoms): 72 to 143 s each on 8 vCPUs (AMD EPYC).", "rev-vdW-DF2 relaxation of whole layers from a shifted start, with no symmetry, in the DFT code, 4 runs (12 to 14 atoms): 58 to 113 s each on 8 vCPUs (AMD EPYC).", "RPBE relaxation of a bulk metal in the DFT code, 2 runs (1 atoms): 8 s each on 8 vCPUs (AMD EPYC).", "RPBE relaxation of a clean slab (11 atoms): 14 s on 16 vCPUs (AMD EPYC).", "RPBE relaxation of whole layers, with the search for lower states, in the DFT code, 4 runs (12 to 14 atoms): 74 to 130 s each on 8 vCPUs (AMD EPYC).", "RPBE relaxation of whole layers from a shifted start, with no symmetry, in the DFT code, 4 runs (12 to 14 atoms): 46 to 235 s each on 8 vCPUs (AMD EPYC).", "r²SCAN+rVV10 single point of a clean slab, with the search for lower states, in the DFT code (11 atoms): 105 s on 16 vCPUs (AMD EPYC).", "r²SCAN+rVV10 states of a free atom in the DFT code (1 atoms): 323 s on 8 vCPUs (AMD EPYC).", "PBEsol single point of a clean slab, with the search for lower states, in the DFT code (11 atoms): 49 s on 16 vCPUs (AMD EPYC).", "PBEsol states of a free atom in the DFT code (1 atoms): 16 s on 8 vCPUs (AMD EPYC).", "rev-vdW-DF2 single point of a clean slab, with the search for lower states, in the DFT code (11 atoms): 51 s on 16 vCPUs (AMD EPYC).", "rev-vdW-DF2 states of a free atom in the DFT code (1 atoms): 41 s on 8 vCPUs (AMD EPYC).", "RPBE single point of a clean slab, with the search for lower states, in the DFT code (11 atoms): 44 s on 16 vCPUs (AMD EPYC).", "RPBE states of a free atom in the DFT code (1 atoms): 24 s on 8 vCPUs (AMD EPYC)."]}